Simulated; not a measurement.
{"formula": "VCo2Pt6", "space_group": "Fmmm", "property": "plasma frequency and Fermi velocity", "method": {"name": "r²SCAN", "program": "The DFT code and BoltzTraP2 26.3.1", "known_error": "In our tests on 28 metals, its plasma frequencies missed the measured ones by 13% in the median and were mostly too high, most of all in the magnets Fe and FeSn, at 1.7 and 2.6 times the measured."}, "notes": ["BoltzTraP2 interpolated the bands from 790 irreducible k-points. The sums over the Fermi surface are at 300 K, without spin–orbit coupling. The plasma frequency is Drude's, unscreened. All electrons are taken to have one mean free path λ, which isn't calculated. Correlations that make electrons heavier are left out.", "These are the figures of the magnetic order that is given, and can change much with that order.", "The remaining notes are on the crystal's structure and ground state.", "r²SCAN can give a metal moments that are too large, or that the real one lacks, and can choose the wrong order."], "structure": {"cell": {"a": 3.848, "b": 11.467, "c": 11.554}, "sites": [["V", "4a", 0, 0, 0], ["Co", "8i", 0, 0, 0.3346], ["Pt", "8h", 0, 0.3441, 0], ["Pt", "16m", 0, 0.1565, 0.1666]], "relaxed_in": "r²SCAN", "starting_structure": "a guess, made by putting other elements into another crystal's structure, and relaxing or resizing it with learned potentials"}, "values": {"plasma_frequency_eV": 5.22, "rms_fermi_velocity_1e5_m_per_s": 5.05, "resistivity_times_mean_free_path_1e-16_ohm_m2": 10.6, "lowest_plasma_frequency_eV": 3.75, "highest_plasma_frequency_eV": 5.83, "resistivity_times_mean_free_path_along_best_axis_1e-16_ohm_m2": 8.57, "resistivity_times_mean_free_path_along_worst_axis_1e-16_ohm_m2": 18.7, "spin_polarisation_of_current_percent": 33}, "ground_state": {"method": "r²SCAN", "program": "dft", "energy_above_hull_meV_per_atom": 0, "magnetic_order": "ferrimagnetic"}, "notes_on_the_results": {"notes": ["The plasma frequency is 5.83 eV along a, 5.81 along c and 3.75 along b, with a root mean square of 5.22.", "The resistivity times λ is 8.57 × 10⁻¹⁶ Ω m² along a, 8.90 along c and 18.7 along b, with a harmonic mean of 10.6.", "The mean plasma frequency is 4.25 eV for the majority spin and 3.03 eV for the minority spin, which add in squares. In these sums the two spins have 0.17 and 0.41 states per eV and atom, with root-mean-square velocities of 7.56 and 3.49 × 10⁵ m/s. With one relaxation time, the current's spin polarisation is 33%, in favour of the majority spin."]}, "run_times": {"this_property": ["r²SCAN single point with band energies, 6 runs (9 atoms, 648 k-points, spin-polarised): from 16 s (bands at 395 k-points) to 33 s (bands at 320 k-points) on 16 vCPUs (AMD EPYC), summing to 2.5 min.", "BoltzTraP2, band interpolation and Boltzmann transport, 3 runs (9 atoms, 14 bands): from 24 s (259 irreducible k-points) to 27 s (790 irreducible k-points) on 4 vCPUs (AMD EPYC), summing to 76 s.", "Together these used 45 vCPU-minutes."]}}